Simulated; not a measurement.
{"series": "Ordered monolayers: R = butyl; bare Ni(111); 5.50 molecules per nm²", "what_changes": "the head", "about": "These values are gathered from the members' own records, and the series may have further members that aren't given here. A pair of members is compared in the methods that have both. The methods disagree on it if two put it in opposite orders, each by more than any stated margin, and it's otherwise too close to tell if one is within that margin. Signs are counted likewise. A percentage is null where the mean size is within the margin. Agreement between methods doesn't show that they're right.", "quantities": [{"quantity": "the energy of the equation, per molecule, in eV", "members": [{"member": "R–COOH → RCOO* + ½ H₂", "rev-vdW-DF2": -1.07, "r²SCAN+rVV10": -1.43, "optB88-vdW": -1.32, "BEEF-vdW": -0.68}, {"member": "R–NH₂ → RNH₂*", "rev-vdW-DF2": -1.01, "r²SCAN+rVV10": -1.1, "optB88-vdW": -1.15, "BEEF-vdW": -0.55}, {"member": "R–OH → RO* + ½ H₂", "note": "This layer is overcrowded: in rev-vdW-DF2 that of 4.81 per nm², at -0.83 eV a molecule, is lower even per area.", "rev-vdW-DF2": -0.7, "r²SCAN+rVV10": -1.06, "optB88-vdW": -0.88, "BEEF-vdW": -0.28}, {"member": "R–SH → RS* + ½ H₂", "rev-vdW-DF2": -1.92, "r²SCAN+rVV10": -2.07, "optB88-vdW": -1.99, "BEEF-vdW": -1.39}], "agreement": {"margin": 0.1, "r²SCAN+rVV10 against rev-vdW-DF2": {"on_each_member's_sign": {"agree": 4, "disagree": 0}, "on_each_pair's_order": {"agree": 4, "disagree": 0, "too_close_to_tell": 2}, "mean_difference": -0.24, "mean_absolute_difference_as_percent_of_the_mean_size": 20.4, "mean_absolute_difference_in_changes_between_members_as_percent_of_their_mean_size": 27.4}, "optB88-vdW against rev-vdW-DF2": {"on_each_member's_sign": {"agree": 4, "disagree": 0}, "on_each_pair's_order": {"agree": 5, "disagree": 0, "too_close_to_tell": 1}, "mean_difference": -0.16, "mean_absolute_difference_as_percent_of_the_mean_size": 13.6, "mean_absolute_difference_in_changes_between_members_as_percent_of_their_mean_size": 15.6}, "BEEF-vdW against rev-vdW-DF2": {"on_each_member's_sign": {"agree": 4, "disagree": 0}, "on_each_pair's_order": {"agree": 5, "disagree": 0, "too_close_to_tell": 1}, "mean_difference": 0.45, "mean_absolute_difference_as_percent_of_the_mean_size": 38.3, "mean_absolute_difference_in_changes_between_members_as_percent_of_their_mean_size": 12.4}}}, {"quantity": "the change of work function, in eV"}]}